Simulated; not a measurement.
{"material": "R-3m LaSb₅O₁₂(10-14) on F-43m InP(110)", "family": "junctions of semiconductors and insulators", "design": {"substrate": "InP", "film": "LaSb5O12", "fit": 1}, "method": "One abrupt interface between two stoichiometric slabs in vacuum, at 0 K, with the film strained to the substrate. Indices are on the axes of each space group's standard setting. Each crystal was relaxed beforehand in r²SCAN+rVV10 in VASP. The learned potential PET-MAD ranked its faces and endings, and with D3 chose the arrangement, and but for magnetic metals and some other magnets set the film's thinning and inner displacements and each slab's far face, which DFT holds as they are. r²SCAN+rVV10 in our DFT code (PAW, 480 eV, dipole correction) relaxed up to 6 Å on each side of the interface, and the same atoms of each slab alone, for up to three pairs of endings. The values are those of the pair with the highest work of separation less the cost of its two cuts, which is the potential's less what the bare slabs gain in DFT. Band edges are those of the unstrained bulk crystals in HSE06, plus any spin–orbit shift from r²SCAN in VASP, lined up by the atoms' potentials in each slab's middle, and followed to the interface along any field there.", "check_against_measurements": {"summary": "The valence offsets were compared with published measurements on 103 pairs, whatever face was measured, and the conduction offsets on 40, many of them derived from measured gaps. They were 0.91 and 0.93 eV off (root mean square). Half of the valence offsets were within 0.38 eV, but 19 missed by over 1 eV, and the worst by 3.9 eV. Sorted afterwards, those with a face that is said to be made neutral by a partly filled plane, or with a warning of a field, did no better than predicting no change, and those with a gap of over 6 eV were about 1.2 eV off. The work and the dipole are unchecked. About a fifth of the library was added after this comparison: most of its magnets, ordered alloys and semimetals, every crystal of over 24 atoms, and those with Pr, Nd or a noble gas.", "properties": {"valence offset": {"bar": "missed, with a mean error in a change of 0.92 eV, against a bar of 0.35 and 1.76 for predicting no change", "least_change_taken_as_resolved": "0.95 eV"}, "conduction offset": {"bar": "missed, with a mean error in a change of 0.70 eV, against a bar of 0.35 and 1.42 for predicting no change", "least_change_taken_as_resolved": "0.95 eV"}}}, "known_limit": "Our DFT code often warns that a k-mesh, which is shifted off Γ, lacks the crystal's symmetry. For 107 bulk crystals with that warning, the HSE06 gaps were within 0.1 eV of VASP's. Its effect on the slabs is untested.", "warnings": ["Nothing tests how far the two crystals would react in time, or whether this interface could be grown. Other faces, endings or oxygen contents can give very different values."], "caution": "Some of these results are doubtful; see the notes after them.", "substrate": {"formula": "InP", "space_group": "F-43m", "lattice_lengths_A": [5.886, 5.886, 5.886], "face": "(110)", "cells_in_the_ending": 1, "outer_planes_before_relaxing": "InP, InP at 2.1 Å", "on_the_relaxed_bare_face": "each element's outermost atom lies at a depth of 0.0 Å for P and 0.7 Å for In", "hse06_gap_eV": 1.38, "r2scan_rvv10_gap_without_spin_orbit_coupling_eV": 1.06, "spin_orbit_coupling_included": true, "bare_ionisation_energy_eV": 5.61, "bare_electron_affinity_eV": 4.23}, "film": {"formula": "LaSb5O12", "space_group": "R-3m", "lattice_lengths_A": [7.285, 7.285, 16.403], "face": "(10-14)", "cells_in_the_ending": 1, "outer_planes_before_relaxing": "O, Sb at 0.7 Å, SbO₃ at 1.2 Å, LaSbO₄ at 2.5 Å (the cut goes through a plane of O₃, and leaves it partly filled, with O)", "on_the_relaxed_bare_face": "each element's outermost atom lies at a depth of 0.0 Å for O, 0.4 Å for Sb and 1.8 Å for La", "note": "The lattice lengths are the unstrained crystal's, and the bare levels the strained film's.", "hse06_gap_eV": 4.7, "r2scan_rvv10_gap_without_spin_orbit_coupling_eV": 3.91, "spin_orbit_coupling_included": true, "bare_ionisation_energy_eV": 7.87, "bare_electron_affinity_eV": 3.16}, "fit": "1 cell of LaSb₅O₁₂(10-14) on 3 of InP(110), with [1-210] along [1-1-2], in 73.5 Å² and 174 atoms; the film is strained by +1.6% and −1.0% in the plane and −0.1% along its normal", "values": {"valence_offset_eV": -2.47, "conduction_offset_eV": 0.85, "work_of_separation_J_per_m2": 0.98, "shortest_distance_across_A": 1.63, "interface_dipole_eV": -0.22, "alignment": "straddling (type I), with the lower conduction edge in InP and the higher valence edge in InP"}, "standard_errors": {}, "definitions": {"valence_offset_eV": "The film's valence edge less the substrate's.", "conduction_offset_eV": "The film's conduction edge less the substrate's.", "work_of_separation_J_per_m2": "The energy to part the interface into two relaxed slabs, with the film still strained.", "shortest_distance_across_A": "The shortest distance between an atom of the substrate and one of the film.", "interface_dipole_eV": "How far joining raises the film's levels against the substrate's, from where a common vacuum level puts them."}, "search": ["the learned potential PET-MAD, with D3's dispersion, relaxed 32 placings, and has a work of separation of 1.01 J/m² for this one", "InP ends, before relaxing and in one cell of its face, in InP, InP at 2.1 Å", "LaSb₅O₁₂ ends, before relaxing and in one cell of its face, in O, Sb at 0.7 Å, SbO₃ at 1.2 Å, LaSbO₄ at 2.5 Å (the cut goes through a plane of O₃, and leaves it partly filled, with O)"], "other_endings": [], "bonding": "shortest distance across 1.63 Å (O–P, the film's atom first); contacts within 1.17 times their covalent radii and 0.7 Å of both atoms' shortest: O–P 1.4 per nm² at 1.63 Å, O–In 4.1 per nm² at 2.15–2.27 Å, Sb–P 1.4 per nm² at 2.72 Å, La–P 1.4 per nm² at 3.08 Å", "structure": {"cell_A": [[4.162, 5.886, 0.0], [-8.324, 5.886, 0.0], [0.0, 0.0, 57.6]], "symbols": "In P In P In P In P In P In P In P In P In P In P In P In P In P In P In P In P In P In P In P In P In P In P In P In P In P In P In P In P In P In P In P In P In P O Sb Sb O O O O O La Sb O O O O O O Sb Sb Sb Sb O O O O O O La Sb O O O O O O Sb Sb Sb Sb O O O O O O La Sb O O O O O O Sb Sb Sb Sb O O O O O O La Sb O O O O O O Sb Sb Sb Sb O O O O O O La Sb O O O O O O Sb Sb Sb Sb O O O O O O La Sb O O O O O Sb Sb O", "substrate_atoms": 66, "positions_from_the_learned_potential_A": [[-4.16, 5.47, 7.7], [-2.08, 10.12, 7.04], [-2.08, 8.82, 9.26], [-4.16, 7.35, 9.36], [-4.16, 5.87, 11.46], [-2.08, 10.27, 11.4], [-2.08, 8.83, 13.5], [-4.16, 7.36, 13.5], [-4.16, 5.89, 15.58], [-2.08, 10.3, 15.58], [-2.08, 8.83, 17.66], [-4.16, 7.36, 17.66], [-4.16, 5.89, 19.75], [-2.08, 10.3, 19.75], [-2.08, 8.83, 21.83], [-4.16, 7.36, 21.83], [-4.23, 5.86, 23.89], [-2.12, 10.24, 23.97], [-2.17, 8.67, 26.04], [-4.23, 7.24, 26.02], [-4.07, 5.37, 27.76], [-2.11, 10.07, 28.19], [-4.16, 11.35, 7.7], [2.08, 4.23, 7.04], [-6.24, 8.82, 9.26], [0.0, 1.47, 9.36], [-4.16, 11.75, 11.46], [2.08, 4.38, 11.4], [2.08, 2.94, 13.5], [0.0, 1.47, 13.5], [0.0, 0.0, 15.58], [2.08, 4.41, 15.58], [2.08, 2.94, 17.66], [0.0, 1.47, 17.66], [0.0, 0.0, 19.75], [2.08, 4.41, 19.75], [2.08, 2.94, 21.83], [0.0, 1.47, 21.83], [4.12, 5.84, 23.91], [2.09, 4.29, 24.02], [-6.33, 8.68, 26.31], [-0.05, 1.36, 26.01], [-8.13, 5.95, 28.34], [2.18, 4.58, 28.24], [-0.0, 5.47, 7.7], [-2.08, 4.23, 7.04], [-2.08, 2.93, 9.26], [0.0, 7.35, 9.36], [0.0, 5.87, 11.46], [-2.08, 4.38, 11.4], [-2.08, 2.94, 13.5], [-0.0, 7.36, 13.5], [0.0, 5.89, 15.58], [-2.08, 4.41, 15.58], [-2.08, 2.94, 17.66], [-0.0, 7.36, 17.66], [0.0, 5.89, 19.75], [-2.08, 4.41, 19.75], [-2.08, 2.94, 21.83], [-0.0, 7.36, 21.83], [0.11, 5.85, 23.84], [-2.06, 4.52, 23.79], [-1.87, 3.05, 25.8], [0.11, 7.61, 25.73], [0.28, 5.88, 27.43], [-1.73, 4.54, 27.85], [-4.56, 8.23, 50.56], [-3.07, 9.52, 50.29], [-0.26, 5.82, 49.62], [1.34, 4.74, 49.68], [-4.2, 10.67, 49.24], [-5.55, 8.16, 49.5], [0.4, 7.11, 48.31], [-1.24, 4.68, 48.35], [-3.76, 4.03, 48.1], [2.57, 3.93, 48.38], [-3.72, 6.26, 48.32], [-2.07, 8.8, 48.71], [-1.65, 2.36, 47.37], [1.11, 3.18, 47.21], [2.63, 5.43, 47.08], [-4.59, 8.92, 47.01], [-3.01, 7.68, 47.21], [-0.66, 3.86, 46.61], [1.37, 6.86, 46.58], [-6.72, 5.96, 46.23], [-5.12, 4.76, 46.21], [-2.45, 4.59, 46.03], [0.12, 8.29, 46.03], [0.21, 5.44, 45.86], [-5.97, 7.19, 44.89], [-3.49, 10.78, 44.86], [2.37, 3.96, 44.9], [-3.9, 3.97, 44.83], [2.29, 6.66, 44.82], [-0.17, 3.05, 44.87], [-3.9, 8.38, 43.9], [-1.2, 9.22, 43.68], [-3.77, 5.56, 43.68], [-2.74, 3.14, 43.48], [-1.11, 2.0, 43.47], [-2.97, 9.93, 43.14], [-5.05, 6.99, 43.14], [-0.66, 6.1, 42.81], [0.97, 4.96, 42.8], [-4.74, 10.64, 42.59], [-6.32, 8.42, 42.6], [-6.2, 5.6, 42.38], [0.04, 7.34, 41.45], [-1.61, 5.03, 41.44], [-4.12, 4.13, 41.42], [2.12, 4.13, 41.42], [-4.12, 6.8, 41.4], [-2.47, 9.12, 41.4], [-2.04, 2.66, 40.47], [0.66, 3.5, 40.25], [2.25, 5.72, 40.25], [-5.05, 9.18, 40.05], [-3.42, 8.04, 40.03], [-1.11, 4.21, 39.71], [0.97, 7.15, 39.71], [-7.13, 6.26, 39.38], [-5.5, 5.12, 39.36], [-2.88, 4.92, 39.16], [-0.3, 8.58, 39.16], [-0.19, 5.76, 38.95], [-6.43, 7.5, 38.01], [-3.92, 11.08, 38.01], [1.9, 4.29, 37.99], [-4.35, 4.29, 37.99], [1.9, 6.96, 37.97], [-0.61, 3.39, 37.97], [-4.35, 8.7, 37.04], [-1.65, 9.54, 36.82], [-4.22, 5.88, 36.82], [-3.19, 3.46, 36.62], [-1.56, 2.32, 36.6], [-3.42, 10.26, 36.27], [-5.5, 7.31, 36.27], [-1.11, 6.42, 35.95], [0.52, 5.28, 35.93], [3.13, 5.08, 35.73], [1.55, 2.86, 35.73], [-6.66, 5.92, 35.51], [-0.4, 7.67, 34.59], [-2.04, 5.35, 34.54], [-4.56, 4.45, 34.56], [1.68, 4.45, 34.58], [-4.6, 7.13, 34.5], [-2.88, 9.42, 34.54], [-2.48, 2.96, 33.59], [0.26, 3.81, 33.37], [1.78, 6.05, 33.43], [-5.38, 9.64, 33.17], [-3.84, 8.38, 33.19], [-1.54, 4.49, 32.81], [0.5, 7.46, 32.85], [-7.56, 6.6, 32.09], [-6.01, 5.35, 32.2], [-3.33, 5.14, 32.23], [-0.81, 8.85, 32.32], [-0.6, 6.03, 32.05], [-6.5, 8.04, 31.11], [4.0, 5.81, 30.56], [1.56, 4.74, 31.28], [-4.74, 4.42, 31.0], [1.49, 7.22, 31.16], [-0.91, 3.66, 31.09], [-2.02, 9.58, 29.74], [-4.5, 6.05, 29.84], [-3.58, 3.48, 29.77], [-1.85, 2.56, 29.74], [-5.19, 7.95, 29.62], [-6.56, 7.43, 28.37]], "relaxed_positions_A": [[-4.16, 5.47, 7.7], [-2.08, 10.12, 7.04], [-2.08, 8.82, 9.26], [-4.16, 7.35, 9.36], [-4.16, 5.87, 11.46], [-2.08, 10.27, 11.4], [-2.08, 8.83, 13.5], [-4.16, 7.36, 13.5], [-4.16, 5.89, 15.58], [-2.08, 10.3, 15.58], [-2.08, 8.83, 17.66], [-4.16, 7.36, 17.66], [-4.16, 5.89, 19.75], [-2.08, 10.3, 19.75], [-2.08, 8.83, 21.83], [-4.16, 7.36, 21.83], [-4.23, 5.86, 23.88], [-2.13, 10.24, 23.98], [-2.17, 8.65, 26.04], [-4.24, 7.25, 26.01], [-4.11, 5.39, 27.75], [-2.14, 10.07, 28.2], [-4.16, 11.35, 7.7], [2.08, 4.23, 7.04], [-6.24, 8.82, 9.26], [0.0, 1.47, 9.36], [-4.16, 11.75, 11.46], [2.08, 4.38, 11.4], [2.08, 2.94, 13.5], [0.0, 1.47, 13.5], [0.0, 0.0, 15.58], [2.08, 4.41, 15.58], [2.08, 2.94, 17.66], [0.0, 1.47, 17.66], [0.0, 0.0, 19.75], [2.08, 4.41, 19.75], [2.08, 2.94, 21.83], [0.0, 1.47, 21.83], [4.11, 5.84, 23.9], [2.09, 4.28, 24.03], [-6.33, 8.7, 26.31], [-0.05, 1.36, 26.01], [-8.14, 5.96, 28.34], [2.17, 4.58, 28.25], [-0.0, 5.47, 7.7], [-2.08, 4.23, 7.04], [-2.08, 2.93, 9.26], [0.0, 7.35, 9.36], [0.0, 5.87, 11.46], [-2.08, 4.38, 11.4], [-2.08, 2.94, 13.5], [0.0, 7.36, 13.5], [0.0, 5.89, 15.58], [-2.08, 4.41, 15.58], [-2.08, 2.94, 17.66], [0.0, 7.36, 17.66], [0.0, 5.89, 19.75], [-2.08, 4.41, 19.75], [-2.08, 2.94, 21.83], [0.0, 7.36, 21.83], [0.11, 5.85, 23.83], [-2.06, 4.52, 23.8], [-1.88, 3.06, 25.83], [0.11, 7.6, 25.73], [0.26, 5.88, 27.45], [-1.76, 4.56, 27.88], [-4.54, 8.22, 50.55], [-3.04, 9.51, 50.28], [-0.23, 5.8, 49.62], [1.37, 4.73, 49.67], [-4.17, 10.66, 49.23], [-5.52, 8.14, 49.49], [0.42, 7.1, 48.3], [-1.21, 4.67, 48.34], [-3.73, 4.02, 48.09], [2.6, 3.92, 48.38], [-3.69, 6.24, 48.31], [-2.05, 8.79, 48.7], [-1.63, 2.35, 47.36], [1.14, 3.17, 47.2], [2.66, 5.41, 47.07], [-4.56, 8.91, 47.0], [-2.99, 7.67, 47.2], [-0.63, 3.85, 46.61], [1.4, 6.85, 46.57], [-6.69, 5.95, 46.22], [-5.09, 4.75, 46.2], [-2.42, 4.58, 46.02], [0.15, 8.28, 46.02], [0.24, 5.43, 45.85], [-5.94, 7.18, 44.88], [-3.46, 10.77, 44.85], [2.4, 3.95, 44.89], [-3.87, 3.96, 44.82], [2.31, 6.64, 44.81], [-0.14, 3.03, 44.86], [-3.87, 8.37, 43.9], [-1.17, 9.21, 43.68], [-3.74, 5.55, 43.68], [-2.71, 3.12, 43.47], [-1.08, 1.98, 43.46], [-2.94, 9.92, 43.13], [-5.02, 6.98, 43.13], [-0.63, 6.09, 42.8], [1.0, 4.95, 42.79], [-4.71, 10.63, 42.59], [-6.29, 8.41, 42.59], [-6.18, 5.59, 42.37], [0.07, 7.33, 41.44], [-1.59, 5.02, 41.44], [-4.09, 4.11, 41.41], [2.15, 4.12, 41.41], [-4.09, 6.79, 41.39], [-2.44, 9.1, 41.39], [-2.01, 2.65, 40.46], [0.69, 3.49, 40.24], [2.27, 5.71, 40.24], [-5.02, 9.17, 40.04], [-3.39, 8.03, 40.02], [-1.09, 4.2, 39.7], [1.0, 7.14, 39.7], [-7.1, 6.25, 39.37], [-5.47, 5.11, 39.36], [-2.86, 4.91, 39.15], [-0.28, 8.57, 39.16], [-0.16, 5.75, 38.94], [-6.4, 7.49, 38.0], [-3.89, 11.06, 38.0], [1.92, 4.27, 37.98], [-4.32, 4.28, 37.98], [1.92, 6.95, 37.96], [-0.59, 3.38, 37.96], [-4.32, 8.69, 37.03], [-1.62, 9.53, 36.81], [-4.2, 5.87, 36.81], [-3.17, 3.45, 36.61], [-1.54, 2.3, 36.59], [-3.39, 10.24, 36.26], [-5.47, 7.3, 36.27], [-1.09, 6.41, 35.94], [0.54, 5.27, 35.92], [3.16, 5.07, 35.72], [1.58, 2.84, 35.72], [-6.63, 5.91, 35.51], [-0.38, 7.66, 34.59], [-2.02, 5.35, 34.53], [-4.54, 4.44, 34.51], [1.7, 4.44, 34.58], [-4.57, 7.12, 34.5], [-2.87, 9.41, 34.54], [-2.47, 2.96, 33.6], [0.27, 3.8, 33.39], [1.79, 6.05, 33.45], [-5.36, 9.64, 33.18], [-3.82, 8.37, 33.18], [-1.52, 4.48, 32.81], [0.52, 7.46, 32.84], [-7.54, 6.59, 32.11], [-5.99, 5.33, 32.21], [-3.32, 5.11, 32.22], [-0.79, 8.84, 32.32], [-0.58, 6.03, 32.07], [-6.46, 8.02, 31.15], [4.01, 5.81, 30.59], [1.58, 4.74, 31.28], [-4.74, 4.41, 30.99], [1.52, 7.21, 31.17], [-0.9, 3.64, 31.1], [-2.02, 9.56, 29.75], [-4.49, 6.04, 29.85], [-3.6, 3.42, 29.8], [-1.84, 2.57, 29.73], [-5.18, 7.93, 29.63], [-6.55, 7.41, 28.41]], "largest_force_eV_per_A": 0.056}, "notes_on_the_results": {"warnings": ["LaSb₅O₁₂'s bare levels, and so the dipole, are those of its partly filled plane, and may be far from a real surface's. So may the line-up, where the crystals hardly bond.", "The joined cell has rearranged, moving an atom of O in LaSb₅O₁₂ by 1.3 Å, and another search could end elsewhere.", "Alone, the slab of LaSb₅O₁₂ has rearranged, moving an atom of Sb by 2.6 Å. Its bare levels are that slab's, and the work is measured against it."]}, "run_times": ["structure search with the learned potential PET-MAD and D3 (174 atoms): 1,037 s on 16 vCPUs (AMD EPYC).", "r²SCAN+rVV10 potentials and edges of a bulk crystal in our DFT code, 2 runs (2 to 18 atoms): 7 to 13 s each on 16 vCPUs (AMD EPYC, Intel Xeon).", "HSE06 band edges of a bulk crystal in our DFT code, 2 runs (2 to 18 atoms): 17 to 19 s each on 16 vCPUs (AMD EPYC, Intel Xeon).", "r²SCAN+rVV10 relaxation of a slab in our DFT code, 3 runs (66 to 174 atoms): 39 to 431 s each on 16 vCPUs (AMD EPYC).", "r²SCAN+rVV10 single point of a slab in our DFT code, 3 runs (66 to 174 atoms): 24 to 197 s each on 16 vCPUs (AMD EPYC)."]}